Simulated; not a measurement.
{"formula": "Hf3NbAl2", "space_group": "P-3m1", "property": "magnetic ground state among collinear orders", "method": {"name": "r²SCAN", "program": "dft", "known_error": "On metals with no moment on V to Ni or in an f shell in our tests, it told rightly whether a magnet has a net moment or is an antiferromagnet in 4 of 7, gave moments to 7 of 18 that have no magnetic order, and made weak magnets' moments several times too large. Its competing phases and elements may have used any of our builds. Put on one zero, their energies agreed within 0.13 meV per atom in nine of ten, but about one magnetic run in fifty ended in another state."}, "notes": ["The moments are spins alone, and a site's is that within a sphere whose radius is about 0.4 of its atom's shortest bond.", "The values with spin–orbit coupling rest on a further run, with no atom moved and the spins started along c. All the others leave it out."], "caution": "Some of these results are doubtful; see the notes after them.", "structure": {"cell": {"a": 4.794, "c": 5.747}, "sites": [["Hf", "1a", 0, 0, 0], ["Hf", "2d", "1/3", "2/3", 0.2817], ["Nb", "1b", 0, 0, 0.5], ["Al", "2d", "1/3", "2/3", 0.7699]], "relaxed_in": "r²SCAN", "starting_structure": "a guess, made by putting other elements into another crystal's structure, and relaxing or resizing it with learned potentials"}, "values": {"magnetic_order": "antiferromagnetic", "kind_of_order_is_decided_in_this_method": false, "net_moment_μB_per_formula_unit": 0.0, "site_moments_μB": {"Nb": [0.23, -0.23]}, "with_spin_orbit": {"sizes_of_spin_moments_μB": {"Nb": 0.33}}, "without_it_on_the_same_k_points": {"sizes_of_spin_moments_μB": {"Nb": 0.34}}, "list_of_orders": [{"order": "the ground state's order (spins opposed in all of the Nb–Nb pairs at 5.75 Å)", "energy_meV_per_magnetic_atom": -4.6}, {"order": "parallel spins", "energy_meV_per_magnetic_atom": 0}]}, "ground_state": {"method": "r²SCAN", "program": "dft", "energy_above_hull_meV_per_atom": 31}, "notes_on_the_results": {"notes": ["By their coarse meshes of k-points, the list's energies can be several meV off.", "The magnetic order is undecided, since the lowest states are too close to rank with confidence. The values are for one of them. Spins are parallel out to 4.79 Å, and opposed in all of the Nb–Nb pairs at 5.75 Å and in all at 7.48 Å. The spins form alternating (001) layers, 5.7 Å apart. DFT often gives a metal weak moments that the real one lacks, so this one's may not be real.", "This is the lowest state found from five collinear starts. The list's distances and energies, per Nb, are from rougher runs with fewer k-points, on the structure relaxed from parallel spins. With the full k-points, and relaxed only where that promised a gain, this state lies 2.5 meV per Nb below the state without moments. Relaxing this order promised next to no gain, so its structure is the one to which the parallel start relaxed."]}}